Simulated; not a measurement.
{"film": "amorphous In–Ga–Zn oxide (In:Ga:Zn = 1:1:2)", "defect": "one added O", "series": "Added O atoms in amorphous In–Ga–Zn oxide (In:Ga:Zn = 1:1:2), from site to site", "method": "Plane-wave PAW DFT in our DFT code, at the one k-point (¼, ¼, ¼) and at the film's own fixed lattice. r²SCAN found the structures, with the middle of a smooth cutoff at 330 eV in the searches and then at 540 eV. HSE06, DD-PBE0 and HISS are single points at those structures, at 510 eV. DD-PBE0 has 1/ε∞ = 0.28 of exact exchange, by the film's calculated ε∞, and HISS is a double range-separated hybrid. An even number of electrons was relaxed without spin, and then tested for a lower magnetic state in r²SCAN, but in the hybrids only at a peroxide's saddles with a narrow gap. \"HSE06, relaxed\" is no single point, but has each structure converged again in HSE06. At each charge DFT relaxed starting structures about the site. Where a first round of those gave a form of the wanted sort, with an even number of electrons, a learned potential proposed more. The lowest form of that sort was taken, which needn't be the lowest in the cell. Where hops were searched, it then settled, step by step, into any lower minimum that it reaches with its charge kept, either over less than 0.2 eV or, if that minimum is no hop away, by a way no higher than its lowest hop. The film wasn't annealed about it. At −2 the added O is an oxide ion like the rest, and is taken to be the one that is left over when all O are matched to the perfect film's sites by the least movement. At 0 two O are bonded, as a peroxide. The first starts lay within about 3.5 Å of the chosen O, and were followed wherever they relaxed to. The charge −1, which has one hole within 4.2 Å of the added O, was searched from their forms. A single hole counts as trapped if two atoms have at least 0.45 of its spin in r²SCAN, by Hirshfeld's moments. r²SCAN tends to spread a hole, and to distort the film too little about it. It may find none where a hybrid would, and the hybrids' single points may bind one too weakly. That, or a missed form, would make the correlation energy U too low. So a hole was also relaxed in HSE06 directly, with the metals pushed back from one O near the defect, and the spin set there. It began from r²SCAN's lowest minimum, or from the form with no hole, and r²SCAN's starts may include its result. In \"HSE06, relaxed\", levels and comparisons between sites take the lower of the two forms, unless that hole went over 4.2 Å away. Where it's over 0.1 eV the lower, those comparisons leave out the other methods' values that involve this charge, as a film's means always do. They leave out those values in every method where HSE06's hole didn't stay at the defect, and r²SCAN's lies over 0.2 eV above one that spread or went elsewhere. A hop moves the defect by over 1.5 Å, or changes which anions are bonded to each other. It keeps its charge all the way, and in r²SCAN has a barrier back of at least 0.15 eV. Ways on which the charge leaves for a band weren't aimed at, and don't count. An oxide ion often moves by pushing on the next, so any O within 3 Å of it may make that move. But where the spare's own place moves no more than 1.5 Å, it's called a rearrangement, and isn't ranked among the ion's hops. A peroxide's paths were searched without spin, so a lower one on which its two holes part would be missed. A hop's barrier is r²SCAN's highest saddle over the start, with no zero-point energy or correction for images. Where it has several, those within 0.1 eV of that one were tested too, and some lower ones, as where its prefactor is large. So was every saddle at which a peroxide's bond is over 1.6 Å long, or shared with a third O, as the hybrids raise those. Its rate adds the waiting time over any of them that lengthens the wait by a quarter or more in some method. An untested one may still be the slowest. A rate is along that one way, and counts no time in any minimum but the start. A hop's end may fall further. A single hop may be undone, so these aren't the activation energies of diffusion. Climbing-image nudged elastic bands (NEBs) ran towards the likeliest neighbouring minima. A saddle was sought at each hump, and any that converged was relaxed down both sides, until saddles, or NEBs with no hump, joined the two ends, or a few rounds had run. The lowest hops found are given, with each sort of end in turn. Rates are from harmonic transition-state theory with quantum modes and no thermal expansion, times Skodje and Truhlar's tunnelling factor for a parabolic barrier. A prefactor is one saddle's rate divided by exp(−barrier/kT), so it includes the zero-point energy, which the barrier leaves out. Every method's rate has r²SCAN's prefactor, in which any other mode within 15 cm⁻¹ of zero counts as 15. The modes are the whole cell's, at the lower cutoff. Structures and charges are r²SCAN's. A way that was still unjoined after a few rounds of NEBs was dropped, unless those put it under every joined hop, in which case more were run. In, Ga and Zn count as bonded to O, F or N within 2.65, 2.35 and 2.5 Å, and to Cl within 0.35 more. Two anions are bonded within 2.1 Å, or 2.3 with Cl. A metal's count of O leaves out an added O₂. Its bond to O is broken or made if it passes that length by 0.15 Å on both sides.", "film's_making": "The film is modelled by 8 cubic, periodic and stoichiometric cells of 162 atoms, with no surface and no hydrogen of their own. A learned potential cooled each from a melt, at 30 K/ps from 1,900 to 700 K, at no pressure. Most compositions were cooled more slowly, but those like this one then tend to crystallise. r²SCAN relaxed the cells to zero pressure, though a cube keeps a shear stress of about 1 GPa, and aged them: it put a vacancy (neutral, and +2) or a proton at each O, or a hydride beside each metal atom, relaxed, undid that and relaxed again, and kept any form that was over 0.04 eV lower with no O–O or metal–metal bond. A wider search can still find lower ones. A sputtered or ALD film isn't made so, and its structure may differ.", "known_errors": "At 14 sites of seven such defects in two compositions, r²SCAN's search was repeated with about twice the starts and paths. Two, of F and Cl in an O's place, found lower starts and hadn't ended. Of the others' 14 lowest barriers, eight stayed within 0.05 eV, and six fell, by 3 to 23%, so a lower hop is often missed. Converged again in cells four times as large, in r²SCAN at the lower cutoff, 13 barriers moved by 0.06 eV (root mean square; 4% of their mean), and one of them by about 20%. Another, which moves 26 atoms, didn't converge there. At the same structures, 94 r²SCAN barriers, none of them O₂'s, differed in VASP by 0.05 eV (root mean square; 4% of their mean), and the oxide ion's by 9%. Against the RPA at the same structures, 131 barriers of F, Cl, N₂ and the oxide ion differed by 8% in r²SCAN, 4% in HSE06, 5% in DD-PBE0 and 14% in HISS (root mean squares, over their mean of 1.3 eV). But 31 of a peroxide were on average 5% under the RPA's in r²SCAN, and 28% over it in HSE06, 33% in DD-PBE0 and 55% in HISS. These defects' prefactors weren't tested, and nor was the harmonic approximation.", "lab_check": "We know of no measured barrier or rate that is surely this defect's, so these values are unchecked.", "cell": {"atoms": "In18 Ga18 Zn36 O90", "side_Å": 12.83, "film's_density_g/cm³": 5.67}, "site": "cell 5, site 81, an O that was chosen at random, apart from its cell's others", "charges": [{"charge": "−2", "start": {"it_is": "an oxide ion", "its_anions": [{"atom": "O", "its_metals_(and_how_many_O_each_has)": "Ga at 1.82 Å (5 O), Zn at 2.12 Å (5 O), In at 2.17 Å (6 O)", "Bader_charge_e": -1.3}]}, "other_charges'_lowest_forms,_with_electrons_at_the_conduction_edge": {"0": {"away_Å": 5.6, "over_this_start,_with_that_move_but_no_barrier_eV": {"r²SCAN": 1.23, "HSE06": 1.61, "DD-PBE0": 2.48, "HISS": 2.51, "HSE06, relaxed": 1.65}}, "−1": {"away_Å": 0.3, "over_this_start,_with_that_move_but_no_barrier_eV": {"r²SCAN": 0.85, "HSE06": 1.32, "DD-PBE0": 1.77, "HISS": 1.89, "HSE06, relaxed": 1.32}}}, "search": "22 relaxations at neighbouring places, 17 NEBs and 12 saddles, some of which may be the same", "hops": [{"hop": "the spare oxide ion moves on", "the_spare's_place_moves,_whichever_O_takes_it,_by_Å": 3.44, "saddles_on_the_way": 2, "film's_change": {"furthest_move": "O by 2.05 Å", "move_over_0.5_Å": "3 O", "bonds_broken": "1 In–O and 2 Zn–O", "bonds_made": "2 Zn–O"}, "saddle": {"its_unstable_mode_moves_most": "O", "moving_O's_metals": "Zn at 1.94 Å (4 O), In at 2.04 Å (6 O), Ga at 2.15 Å (5 O), Zn at 2.47 Å (4 O)", "atoms_within_3.5_Å_of_the_moving_O_xyz": "O 0.00 0.00 0.00; Zn 1.84 -0.40 -0.45; In -1.87 0.38 -0.74; Ga -0.55 -1.81 1.02; Zn 0.15 2.42 0.48; O -2.28 -1.20 0.67; O -0.37 -0.72 2.64; O 0.95 -2.60 0.36; O 2.02 1.30 -1.50; O -1.63 2.09 1.03; O 2.53 -0.37 1.38; Zn -1.89 0.53 2.34; Ga 1.39 -0.07 2.78; O -1.21 2.04 -2.10; Zn 0.61 1.68 -2.76; O -2.18 -0.91 -2.38; O 2.39 -1.73 -1.79", "imaginary_wavenumber_cm⁻¹": 132}, "end": {"it_is": "an oxide ion", "its_anions": [{"atom": "O", "its_metals_(and_how_many_O_each_has)": "Zn at 1.93 Å (4 O), Zn at 1.99 Å (5 O), In at 2.03 Å (6 O)", "Bader_charge_e": -1.27}]}, "end_over_the_start_eV": {"r²SCAN": 0.53, "HSE06": 0.49, "DD-PBE0": 0.49, "HISS": 0.46, "HSE06, relaxed": 0.48}, "barrier_eV": {"r²SCAN": 0.79, "HSE06": 0.76, "DD-PBE0": 0.76, "HISS": 0.78, "HSE06, relaxed": 0.75}, "barrier's_range_across_methods": {"eV": 0.03, "percent_of_their_mean": 4}, "zero-point_change_eV": -0.01, "rates": {"100 °C": {"prefactor_THz": 17.0, "log10_of_the_rate_per_second": {"r²SCAN": 2.6, "HSE06": 3.0, "DD-PBE0": 3.0, "HISS": 2.7, "HSE06, relaxed": 3.1}, "range_in_decades": 0.4}, "250 °C": {"prefactor_THz": 18.0, "log10_of_the_rate_per_second": {"r²SCAN": 5.7, "HSE06": 6.0, "DD-PBE0": 5.9, "HISS": 5.7, "HSE06, relaxed": 6.0}, "range_in_decades": 0.3}, "400 °C": {"prefactor_THz": 18.0, "log10_of_the_rate_per_second": {"r²SCAN": 7.4, "HSE06": 7.6, "DD-PBE0": 7.6, "HISS": 7.4, "HSE06, relaxed": 7.6}, "range_in_decades": 0.2}}}, {"hop": "the spare oxide ion moves on", "the_spare's_place_moves,_whichever_O_takes_it,_by_Å": 6.47, "saddles_on_the_way": 2, "film's_change": {"furthest_move": "O by 2.05 Å", "move_over_0.5_Å": "6 O, 5 Zn and 1 Ga", "bonds_broken": "2 In–O and 5 Zn–O", "bonds_made": "2 In–O, 2 Ga–O and 5 Zn–O"}, "saddle": {"its_unstable_mode_moves_most": "O", "moving_O's_metals": "Ga at 1.90 Å (6 O), Zn at 1.90 Å (3 O), In at 2.28 Å (6 O), In at 2.62 Å (6 O)", "atoms_within_3.5_Å_of_the_moving_O_xyz": "O 0.00 0.00 0.00; Ga 1.02 0.91 -1.31; Zn -0.37 -1.86 0.16; In 1.62 0.57 1.51; O 2.57 0.10 -0.47; In -2.22 1.20 -0.70; O -0.52 2.03 -1.64; O -0.17 0.93 2.58; Ga -1.61 -0.29 2.25; O 1.38 2.44 0.35; O -2.73 -0.05 0.83; O -0.80 -1.95 2.00; O 0.76 -0.36 -2.98; O 0.16 -2.84 -1.33", "imaginary_wavenumber_cm⁻¹": 54}, "end": {"it_is": "an oxide ion", "its_anions": [{"atom": "O", "its_metals_(and_how_many_O_each_has)": "Ga at 1.89 Å (4 O), Ga at 1.96 Å (5 O), In at 2.21 Å (6 O)", "Bader_charge_e": -1.28}]}, "end_over_the_start_eV": {"r²SCAN": 0.63, "HSE06": 0.74, "DD-PBE0": 0.78, "HISS": 0.88, "HSE06, relaxed": 0.73}, "barrier_eV": {"r²SCAN": 1.02, "HSE06": 1.11, "DD-PBE0": 1.14, "HISS": 1.18, "HSE06, relaxed": 1.11}, "barrier's_range_across_methods": {"eV": 0.16, "percent_of_their_mean": 14}, "zero-point_change_eV": -0.02, "rates": {"100 °C": {"prefactor_THz": 33.0, "log10_of_the_rate_per_second": {"r²SCAN": -0.3, "HSE06": -1.5, "DD-PBE0": -1.9, "HISS": -2.4, "HSE06, relaxed": -1.5}, "range_in_decades": 2.1}, "250 °C": {"prefactor_THz": 33.0, "log10_of_the_rate_per_second": {"r²SCAN": 3.7, "HSE06": 2.8, "DD-PBE0": 2.5, "HISS": 2.2, "HSE06, relaxed": 2.8}, "range_in_decades": 1.5}, "400 °C": {"prefactor_THz": 33.0, "log10_of_the_rate_per_second": {"r²SCAN": 5.9, "HSE06": 5.2, "DD-PBE0": 5.0, "HISS": 4.7, "HSE06, relaxed": 5.2}, "range_in_decades": 1.2}}}], "barriers_of_the_other_hops_that_were_found,_in_r²SCAN_at_the_lower_cutoff_eV": [1.31, 1.48]}, {"charge": "0", "start": {"it_is": "a peroxide ion", "bonds": ["O–O at 1.475 Å"], "its_anions": [{"atom": "O", "its_metals_(and_how_many_O_each_has)": "Zn at 1.97 Å (4 O), In at 2.17 Å (5 O)", "Bader_charge_e": -0.68}, {"atom": "O", "its_metals_(and_how_many_O_each_has)": "Zn at 2.06 Å (5 O), Zn at 2.06 Å (4 O), Zn at 2.41 Å (5 O)", "Bader_charge_e": -0.72}]}, "other_charges'_lowest_forms,_with_electrons_at_the_conduction_edge": {"−1": {"away_Å": 5.8, "over_this_start,_with_that_move_but_no_barrier_eV": {"r²SCAN": -0.38, "HSE06": -0.3, "DD-PBE0": -0.71, "HISS": -0.61, "HSE06, relaxed": -0.33}}, "−2": {"away_Å": 5.6, "over_this_start,_with_that_move_but_no_barrier_eV": {"r²SCAN": -1.23, "HSE06": -1.61, "DD-PBE0": -2.48, "HISS": -2.51, "HSE06, relaxed": -1.65}}}, "search": "36 relaxations at neighbouring places, 28 NEBs and 33 saddles, some of which may be the same", "hops": [{"hop": "the O–O bond passes to another pair of O", "saddles_on_the_way": 2, "film's_change": {"furthest_move": "O by 1.76 Å", "move_over_0.5_Å": "4 O and 1 Zn", "bonds_broken": "3 Zn–O", "bonds_made": "4 Zn–O"}, "saddle": {"its_unstable_mode_moves_most": "O", "bonds": ["O–O at 1.871 Å"], "its_anions": [{"atom": "O", "its_metals_(and_how_many_O_each_has)": "Zn at 1.96 Å (5 O), Zn at 2.00 Å (4 O), Zn at 2.06 Å (5 O), Zn at 2.40 Å (5 O)", "Bader_charge_e": -0.97}, {"atom": "O", "its_metals_(and_how_many_O_each_has)": "Zn at 1.96 Å (5 O), Zn at 2.17 Å (5 O), Zn at 2.19 Å (5 O), Zn at 2.32 Å (5 O)", "Bader_charge_e": -0.71}], "moving_O's_metals": "Zn at 1.96 Å (5 O), Zn at 2.17 Å (5 O), Zn at 2.19 Å (5 O), Zn at 2.32 Å (5 O)", "atoms_within_3.5_Å_of_the_moving_O_xyz": "O 0.00 0.00 0.00; O 0.55 -1.66 -0.65; Zn -0.72 -0.01 -1.82; O -0.61 1.95 0.57; Zn -0.14 -1.83 1.17; Zn 2.13 -0.51 0.01; Zn 1.00 2.03 -0.52; O 1.68 -1.18 1.90; O 0.28 1.59 -2.43; O 2.70 1.35 0.30; O -2.49 0.79 -1.68; Zn -2.29 2.29 -0.33; O -1.90 -2.16 1.83", "imaginary_wavenumber_cm⁻¹": 244}, "end": {"it_is": "a peroxide ion", "bonds": ["O–O at 1.525 Å"], "its_anions": [{"atom": "O", "its_metals_(and_how_many_O_each_has)": "Zn at 1.98 Å (4 O), Zn at 2.02 Å (5 O), Zn at 2.48 Å (5 O)", "Bader_charge_e": -0.72}, {"atom": "O", "its_metals_(and_how_many_O_each_has)": "Zn at 1.93 Å (4 O), Zn at 2.01 Å (5 O), Zn at 2.12 Å (5 O)", "Bader_charge_e": -0.74}]}, "end_over_the_start_eV": {"r²SCAN": 0.75, "HSE06": 0.8, "DD-PBE0": 0.78, "HISS": 0.75, "HSE06, relaxed": 0.79}, "barrier_eV": {"r²SCAN": 1.16, "HSE06": 1.56, "DD-PBE0": 1.62, "HISS": 1.85, "HSE06, relaxed": 1.55}, "barrier's_range_across_methods": {"eV": 0.7, "percent_of_their_mean": 45}, "zero-point_change_eV": -0.03, "rates": {"100 °C": {"prefactor_THz": 31.0, "log10_of_the_rate_per_second": {"r²SCAN": -2.1, "HSE06": -7.6, "DD-PBE0": -8.4, "HISS": -11.6, "HSE06, relaxed": -7.4}, "range_in_decades": 9.4}, "250 °C": {"prefactor_THz": 28.0, "log10_of_the_rate_per_second": {"r²SCAN": 2.3, "HSE06": -1.6, "DD-PBE0": -2.2, "HISS": -4.4, "HSE06, relaxed": -1.4}, "range_in_decades": 6.7}, "400 °C": {"prefactor_THz": 27.0, "log10_of_the_rate_per_second": {"r²SCAN": 4.8, "HSE06": 1.7, "DD-PBE0": 1.3, "HISS": -0.5, "HSE06, relaxed": 1.9}, "range_in_decades": 5.2}}}], "barriers_of_the_other_hops_that_were_found,_in_r²SCAN_at_the_lower_cutoff_eV": [1.56, 1.56, 1.59, 1.61, 1.67, 1.78, 1.9], "notes": ["While its hops were searched, it settled 0.07 eV under the first search's lowest form, in r²SCAN, and they start from there.", "In r²SCAN, HSE06, DD-PBE0, HISS and relaxed HSE06, another charge's lowest form lies under the top of every hop that was found, so it may sooner change its charge in a film that has free electrons. Doing so in place may take more."]}], "note_on_the_runs": "A run of rough relaxations has up to four, with the time of all and the steps of the longest.", "run_times": ["rough r²SCAN relaxations of a search, in our DFT code, 22 runs (163 atoms): 383 to 1,578 s each on 4 vCPUs (AMD EPYC, Intel Xeon).", "rough r²SCAN bands, with their saddles and descents, in our DFT code, 45 runs (163 atoms): 183 to 4,665 s each on 4 vCPUs (AMD EPYC, Intel Xeon).", "r²SCAN saddle search and single point, in our DFT code, 3 runs (163 atoms): 211 to 378 s each on 8 vCPUs (AMD EPYC, Intel Xeon).", "single points in HSE06, DD-PBE0, HISS, with the search for lower states, in our DFT code, 5 runs (163 atoms): 38 to 48 s each on one H100.", "HSE06 saddle search and single point, in our DFT code, 2 runs (163 atoms): 27 to 28 s each on one H100.", "r²SCAN relaxation and single point, in our DFT code, 3 runs (163 atoms): 134 to 458 s each on 8 vCPUs (AMD EPYC, Intel Xeon).", "HSE06 relaxation and single point, in our DFT code, 3 runs (163 atoms): 395 to 1,300 s each on 16 vCPUs (AMD EPYC, Intel Xeon).", "the whole cell's rough r²SCAN force constants, by finite differences, in our DFT code, 5 runs (163 atoms): 10,489 to 24,417 s each on 4 vCPUs (AMD EPYC, Intel Xeon).", "HSE06 saddle search and single point, in our DFT code (163 atoms): 1,566 s on 16 vCPUs (AMD EPYC).", "single points in HSE06, DD-PBE0, HISS, with the search for lower states, in our DFT code (163 atoms): 607 s on 16 vCPUs (AMD EPYC)."]}